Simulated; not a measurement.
{"series": "Ni clusters on α-cristobalite SiO₂(101) with 2.4 OSiMe₃ and 2.4 OH per nm²", "what_changes": "the number of atoms", "about": "These values are gathered from the members' own records, and the series may have further members that aren't given here. A pair of members is compared in the methods that have both. The methods disagree on it if two put it in opposite orders, each by more than any stated margin, and it's otherwise too close to tell if one is within that margin. Signs are counted likewise. A percentage is null where the mean size is within the margin. Agreement between methods doesn't show that they're right.", "quantities": [{"quantity": "heaped less flat, for the whole cluster (positive if flat is lower), in eV", "methods_and_checks": ["Slab DFT in our DFT code, on the lowest flat and heaped clusters that a search with learned potentials and DFT found. Each semilocal method relaxed those, and any hybrid's or VASP's values are single points. A positive binding is a gain. One that breaks or much stretches a bond of the slab counts as reacted, and is used only where no other was found, or where most clusters react. A cluster is heaped if an atom sits on top of others, or stands over 1.2 Å above one and clearly further from the slab, so an upright one counts. Any other is called flat, and can be tilted, puckered or even three-dimensional. Either may be a saddle. This method missed our own marks against measurements. In r²SCAN+rVV10, dimers' binding on metals had a median error of 47% (0.09 eV; always guessing the measured median gives 34%), too strong in 6 of 14, with the right sign in 10 of 11 changes over 0.1 eV. Lone atoms' binding, nearly all on metals, had a median error of 26% (0.53 eV; always guessing the measured median gives 15%), too strong in 21 of 26, with the right sign in 48 of 62 changes over 0.1 eV. Whether the flat cluster of six is the lower gave the observed wetting in 50 of 59 pairs, and wrongly said 'wets' in 9 and 'does not wet' in 0, while guessing that metals alone are wetted gets 50. No nitride, silica or passivated face was among these. The search can miss a form's lowest cluster, and the slab, its mesh or a sheet's cell can be too small. A search of twice the effort from another seed, on 25 random pairs whose surface mostly stays intact, ended over 0.1 eV lower for 8 of 129 structures and as much higher for 1 (by at most 1.2 eV, or 11% of that one's binding against free atoms). It found 6 forms that the first hadn't, and missed 3. With a denser mesh (and a metal one layer thicker) or a wider sheet, the binding per atom of 12 clusters of four against free atoms moved by at most 0.09 eV (2%). Heaped less flat moved by at most 0.11 eV (10% of its mean size), but for one case whose new search missed the lowest heap, by 2.0 eV."], "members": [{"member": "2 atoms", "note": "A reacted structure lies 0.7 eV lower in r²SCAN+rVV10. Its own record lists doubts.", "r²SCAN+rVV10": 0.46, "PBEsol": 0.41, "rev-vdW-DF2": 0.19, "HSE06+D3(BJ)": 0.25}, {"member": "3 atoms", "note": "Its own record lists doubts.", "r²SCAN+rVV10": 0.25, "PBEsol": 0.13, "rev-vdW-DF2": 0.13}, {"member": "4 atoms", "note": "Its flat form's atoms differ in height by 1.6 Å, so that form isn't a level layer. A reacted structure lies 1.8 eV lower in r²SCAN+rVV10. Its own record lists doubts.", "r²SCAN+rVV10": -0.48, "PBEsol": 0.01, "rev-vdW-DF2": -0.28, "HSE06+D3(BJ)": -0.63}, {"member": "5 atoms", "note": "Its flat form's atoms differ in height by 1.5 Å, so that form isn't a level layer. A reacted structure lies 1.0 eV lower in r²SCAN+rVV10. Its own record lists doubts.", "r²SCAN+rVV10": -1.23, "PBEsol": -0.47, "rev-vdW-DF2": -0.87}, {"member": "6 atoms", "note": "Its flat form's atoms differ in height by 1.2 Å, so that form isn't a level layer. A reacted structure lies 2.0 eV lower in r²SCAN+rVV10. Its own record lists doubts.", "r²SCAN+rVV10": -1.2, "PBEsol": -1.29, "rev-vdW-DF2": -1.11, "HSE06+D3(BJ)": -0.96}], "agreement": {"margin": 0.05, "all methods": {"on_each_member's_sign": {"agree": 4, "disagree": 0, "too_close_to_tell": 1}, "on_each_pair's_order": {"agree": 9, "disagree": 0, "too_close_to_tell": 1}}, "PBEsol against r²SCAN+rVV10": {"on_each_member's_sign": {"agree": 4, "disagree": 0, "too_close_to_tell": 1}, "on_each_pair's_order": {"agree": 9, "disagree": 0, "too_close_to_tell": 1}, "mean_difference": 0.198, "mean_absolute_difference_as_percent_of_the_mean_size": 41.7, "mean_absolute_difference_in_changes_between_members_as_percent_of_their_mean_size": 48.4}, "rev-vdW-DF2 against r²SCAN+rVV10": {"on_each_member's_sign": {"agree": 5, "disagree": 0}, "on_each_pair's_order": {"agree": 9, "disagree": 0, "too_close_to_tell": 1}, "mean_difference": 0.052, "mean_absolute_difference_as_percent_of_the_mean_size": 28.7, "mean_absolute_difference_in_changes_between_members_as_percent_of_their_mean_size": 32.7}, "HSE06+D3(BJ) against r²SCAN+rVV10": {"on_each_member's_sign": {"agree": 3, "disagree": 0}, "on_each_pair's_order": {"agree": 3, "disagree": 0}, "mean_difference": -0.04, "mean_absolute_difference_as_percent_of_the_mean_size": 28.0, "mean_absolute_difference_in_changes_between_members_as_percent_of_their_mean_size": 27.1}}}, {"quantity": "binding of the last atom, against a lone adatom, in eV", "methods_and_checks": ["Slab DFT in our DFT code, on the lowest flat and heaped clusters that a search with learned potentials and DFT found. Each semilocal method relaxed those, and any hybrid's or VASP's values are single points. A positive binding is a gain. One that breaks or much stretches a bond of the slab counts as reacted, and is used only where no other was found, or where most clusters react. A cluster is heaped if an atom sits on top of others, or stands over 1.2 Å above one and clearly further from the slab, so an upright one counts. Any other is called flat, and can be tilted, puckered or even three-dimensional. Either may be a saddle. This method missed our own marks against measurements. In r²SCAN+rVV10, dimers' binding on metals had a median error of 47% (0.09 eV; always guessing the measured median gives 34%), too strong in 6 of 14, with the right sign in 10 of 11 changes over 0.1 eV. Lone atoms' binding, nearly all on metals, had a median error of 26% (0.53 eV; always guessing the measured median gives 15%), too strong in 21 of 26, with the right sign in 48 of 62 changes over 0.1 eV. Whether the flat cluster of six is the lower gave the observed wetting in 50 of 59 pairs, and wrongly said 'wets' in 9 and 'does not wet' in 0, while guessing that metals alone are wetted gets 50. No nitride, silica or passivated face was among these. The search can miss a form's lowest cluster, and the slab, its mesh or a sheet's cell can be too small. A search of twice the effort from another seed, on 25 random pairs whose surface mostly stays intact, ended over 0.1 eV lower for 8 of 129 structures and as much higher for 1 (by at most 1.2 eV, or 11% of that one's binding against free atoms). It found 6 forms that the first hadn't, and missed 3. With a denser mesh (and a metal one layer thicker) or a wider sheet, the binding per atom of 12 clusters of four against free atoms moved by at most 0.09 eV (2%). Heaped less flat moved by at most 0.11 eV (10% of its mean size), but for one case whose new search missed the lowest heap, by 2.0 eV."], "members": [{"member": "2 atoms", "note": "A reacted structure lies 0.7 eV lower in r²SCAN+rVV10. Its own record lists doubts.", "r²SCAN+rVV10": 0.68, "PBEsol": -0.3, "rev-vdW-DF2": 0.32, "HSE06+D3(BJ)": 1.21}, {"member": "3 atoms", "note": "Its own record lists doubts.", "r²SCAN+rVV10": 1.75, "PBEsol": 1.78, "rev-vdW-DF2": 1.72}, {"member": "4 atoms", "note": "Its flat form's atoms differ in height by 1.6 Å, so that form isn't a level layer. A reacted structure lies 1.8 eV lower in r²SCAN+rVV10. Its own record lists doubts.", "r²SCAN+rVV10": 1.58, "PBEsol": 1.26, "rev-vdW-DF2": 1.39}, {"member": "5 atoms", "note": "In r²SCAN+rVV10 the lone adatom has sunk into the surface, while 3 of the 5 atoms of the cluster that the energies use lie over 1.5 Å higher. So its bindings against lone adatoms include the cost of bringing those up, and don't say how atoms bind when they meet on top of the surface. Its flat form's atoms differ in height by 1.5 Å, so that form isn't a level layer. A reacted structure lies 1.0 eV lower in r²SCAN+rVV10. Its own record lists doubts.", "r²SCAN+rVV10": 1.47, "PBEsol": 1.17, "rev-vdW-DF2": 1.33}, {"member": "6 atoms", "note": "In r²SCAN+rVV10 the lone adatom has sunk into the surface, while 3 of the 6 atoms of the cluster that the energies use lie over 1.5 Å higher. So its bindings against lone adatoms include the cost of bringing those up, and don't say how atoms bind when they meet on top of the surface. Its flat form's atoms differ in height by 1.2 Å, so that form isn't a level layer. A reacted structure lies 2.0 eV lower in r²SCAN+rVV10. Its own record lists doubts.", "r²SCAN+rVV10": 1.54, "PBEsol": 1.55, "rev-vdW-DF2": 1.54}], "agreement": {"margin": 0.05, "all methods": {"on_each_member's_sign": {"agree": 4, "disagree": 1}, "on_each_pair's_order": {"agree": 9, "disagree": 0, "too_close_to_tell": 1}}, "PBEsol against r²SCAN+rVV10": {"on_each_member's_sign": {"agree": 4, "disagree": 1}, "on_each_pair's_order": {"agree": 9, "disagree": 0, "too_close_to_tell": 1}, "mean_difference": -0.312, "mean_absolute_difference_as_percent_of_the_mean_size": 23.4, "mean_absolute_difference_in_changes_between_members_as_percent_of_their_mean_size": 104.4}, "rev-vdW-DF2 against r²SCAN+rVV10": {"on_each_member's_sign": {"agree": 5, "disagree": 0}, "on_each_pair's_order": {"agree": 9, "disagree": 0, "too_close_to_tell": 1}, "mean_difference": -0.144, "mean_absolute_difference_as_percent_of_the_mean_size": 10.3, "mean_absolute_difference_in_changes_between_members_as_percent_of_their_mean_size": 39.1}}}, {"quantity": "energy per atom over the bulk metal, in eV", "methods_and_checks": ["Slab DFT in our DFT code, on the lowest flat and heaped clusters that a search with learned potentials and DFT found. Each semilocal method relaxed those, and any hybrid's or VASP's values are single points. A positive binding is a gain. One that breaks or much stretches a bond of the slab counts as reacted, and is used only where no other was found, or where most clusters react. A cluster is heaped if an atom sits on top of others, or stands over 1.2 Å above one and clearly further from the slab, so an upright one counts. Any other is called flat, and can be tilted, puckered or even three-dimensional. Either may be a saddle. This method missed our own marks against measurements. In r²SCAN+rVV10, dimers' binding on metals had a median error of 47% (0.09 eV; always guessing the measured median gives 34%), too strong in 6 of 14, with the right sign in 10 of 11 changes over 0.1 eV. Lone atoms' binding, nearly all on metals, had a median error of 26% (0.53 eV; always guessing the measured median gives 15%), too strong in 21 of 26, with the right sign in 48 of 62 changes over 0.1 eV. Whether the flat cluster of six is the lower gave the observed wetting in 50 of 59 pairs, and wrongly said 'wets' in 9 and 'does not wet' in 0, while guessing that metals alone are wetted gets 50. No nitride, silica or passivated face was among these. The search can miss a form's lowest cluster, and the slab, its mesh or a sheet's cell can be too small. A search of twice the effort from another seed, on 25 random pairs whose surface mostly stays intact, ended over 0.1 eV lower for 8 of 129 structures and as much higher for 1 (by at most 1.2 eV, or 11% of that one's binding against free atoms). It found 6 forms that the first hadn't, and missed 3. With a denser mesh (and a metal one layer thicker) or a wider sheet, the binding per atom of 12 clusters of four against free atoms moved by at most 0.09 eV (2%). Heaped less flat moved by at most 0.11 eV (10% of its mean size), but for one case whose new search missed the lowest heap, by 2.0 eV."], "members": [{"member": "2 atoms", "note": "A reacted structure lies 0.7 eV lower in r²SCAN+rVV10. Its own record lists doubts.", "r²SCAN+rVV10": 2.97, "PBEsol": 3.2, "rev-vdW-DF2": 2.94}, {"member": "3 atoms", "note": "Its own record lists doubts.", "r²SCAN+rVV10": 2.5, "PBEsol": 2.56, "rev-vdW-DF2": 2.42}, {"member": "4 atoms", "note": "Its flat form's atoms differ in height by 1.6 Å, so that form isn't a level layer. A reacted structure lies 1.8 eV lower in r²SCAN+rVV10. Its own record lists doubts.", "r²SCAN+rVV10": 2.31, "PBEsol": 2.37, "rev-vdW-DF2": 2.24}, {"member": "5 atoms", "note": "Its flat form's atoms differ in height by 1.5 Å, so that form isn't a level layer. A reacted structure lies 1.0 eV lower in r²SCAN+rVV10. Its own record lists doubts.", "r²SCAN+rVV10": 2.21, "PBEsol": 2.27, "rev-vdW-DF2": 2.15}, {"member": "6 atoms", "note": "Its flat form's atoms differ in height by 1.2 Å, so that form isn't a level layer. A reacted structure lies 2.0 eV lower in r²SCAN+rVV10. Its own record lists doubts.", "r²SCAN+rVV10": 2.14, "PBEsol": 2.14, "rev-vdW-DF2": 2.05}], "agreement": {"margin": 0.04, "all methods": {"on_each_member's_sign": {"agree": 5, "disagree": 0}, "on_each_pair's_order": {"agree": 10, "disagree": 0}}, "PBEsol against r²SCAN+rVV10": {"on_each_member's_sign": {"agree": 5, "disagree": 0}, "on_each_pair's_order": {"agree": 10, "disagree": 0}, "mean_difference": 0.082, "mean_absolute_difference_as_percent_of_the_mean_size": 3.4, "mean_absolute_difference_in_changes_between_members_as_percent_of_their_mean_size": 23.6}, "rev-vdW-DF2 against r²SCAN+rVV10": {"on_each_member's_sign": {"agree": 5, "disagree": 0}, "on_each_pair's_order": {"agree": 10, "disagree": 0}, "mean_difference": -0.066, "mean_absolute_difference_as_percent_of_the_mean_size": 2.7, "mean_absolute_difference_in_changes_between_members_as_percent_of_their_mean_size": 7.2}}}]}